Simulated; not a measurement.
{"series": "Wet etching of Ge(OH)₃–OSiH₃ by H₃PO₄", "what_changes": "the number of explicit waters", "about": "These values are gathered from the members' own records, and the series may have further members that aren't given here. A pair of members is compared in the methods that have both. The methods disagree on it if two put it in opposite orders, each by more than any stated margin, and it's otherwise too close to tell if one is within that margin. Signs are counted likewise. A percentage is null where the mean size is within the margin. Agreement between methods doesn't show that they're right.", "quantities": [{"quantity": "the free-energy barrier at 25 °C, in kJ/mol, as the largest rise from the separate reactants, their complex or an intermediate", "methods_and_checks": ["Each cluster is a free molecule, whose name gives the bond that breaks after a dash, or as atoms 1 and 2 of its SMILES, and one step's rate isn't a film's etch rate. The functionals' values are def2-TZVPD single points by PySCF 2.15.1, in SMD water unless another continuum is named, on B3LYP-D4's structures, which a learned potential proposed, and with B3LYP-D4's vibrations. Any CCSD(T) is Psi4 1.11's DLPNO, with MP2's correction to the basis limit and ωB97M-V's solvation. The separate reactants are the cluster alone, and the etchant with its waters, each at 1 mol/L but for water, which is pure. Every method's barrier is along the path whose top is the lowest found by ωB97M-V, though it may start from a minimum beside that path, and every method's highest free energy is on that same path, which needn't be the lowest by the other methods. These calculations missed their check against measurements. ωB97M-V's barriers are 13 kJ/mol (17%) off on average for molecules in water, and order 49 of 53 clearly different pairs rightly, but its differences are about as far off as the measured ones are large. Against films' etch rates it's 27 kJ/mol (30%) off for Si, Ge and their compounds, and 44 (54%) too low for metals' oxides. It orders only 24 of 35 clear pairs of films rightly, and wrongly makes nitride faster than silica in dilute HF, and Ge slower than Si in H₂O₂."], "members": [{"member": "no further water molecules", "note": "Associative.", "ωB97M-V": 44.2, "PBE0-D3(BJ)": 42.0, "r²SCAN-D4": 35.8, "LC-ωPBE-D3(BJ)": 45.1, "ωB97M-V in C-PCM": 36.7}, {"member": "1 further water molecule", "note": "Associative.", "ωB97M-V": 41.9, "PBE0-D3(BJ)": 37.7, "r²SCAN-D4": 34.8, "LC-ωPBE-D3(BJ)": 42.2, "ωB97M-V in C-PCM": 38.6}, {"member": "2 further water molecules", "note": "Associative.", "ωB97M-V": 44.0, "PBE0-D3(BJ)": 43.9, "r²SCAN-D4": 39.0, "LC-ωPBE-D3(BJ)": 48.5, "ωB97M-V in C-PCM": 42.5}, {"member": "3 further water molecules", "note": "Associative.", "ωB97M-V": 38.9, "PBE0-D3(BJ)": 35.4, "r²SCAN-D4": 29.5, "LC-ωPBE-D3(BJ)": 40.6, "ωB97M-V in C-PCM": 39.1}, {"member": "4 further water molecules", "note": "Associative.", "ωB97M-V": 49.3, "PBE0-D3(BJ)": 45.6, "r²SCAN-D4": 38.9, "LC-ωPBE-D3(BJ)": 49.2, "ωB97M-V in C-PCM": 52.2}, {"member": "6 further water molecules", "note": "Associative.", "ωB97M-V": 51.0, "PBE0-D3(BJ)": 50.1, "r²SCAN-D4": 43.4, "LC-ωPBE-D3(BJ)": 52.8, "ωB97M-V in C-PCM": 63.4}], "agreement": {"margin": 4.0, "all methods": {"on_each_member's_sign": {"agree": 6, "disagree": 0}, "on_each_pair's_order": {"agree": 6, "disagree": 0, "too_close_to_tell": 9}}, "PBE0-D3(BJ) against ωB97M-V": {"on_each_member's_sign": {"agree": 6, "disagree": 0}, "on_each_pair's_order": {"agree": 8, "disagree": 0, "too_close_to_tell": 7}, "mean_difference": -2.43, "mean_absolute_difference_as_percent_of_the_mean_size": 5.4, "mean_absolute_difference_in_changes_between_members_as_percent_of_their_mean_size": 36.4}, "r²SCAN-D4 against ωB97M-V": {"on_each_member's_sign": {"agree": 6, "disagree": 0}, "on_each_pair's_order": {"agree": 8, "disagree": 0, "too_close_to_tell": 7}, "mean_difference": -7.98, "mean_absolute_difference_as_percent_of_the_mean_size": 17.8, "mean_absolute_difference_in_changes_between_members_as_percent_of_their_mean_size": 41.9}, "LC-ωPBE-D3(BJ) against ωB97M-V": {"on_each_member's_sign": {"agree": 6, "disagree": 0}, "on_each_pair's_order": {"agree": 9, "disagree": 0, "too_close_to_tell": 6}, "mean_difference": 1.52, "mean_absolute_difference_as_percent_of_the_mean_size": 3.5, "mean_absolute_difference_in_changes_between_members_as_percent_of_their_mean_size": 34.1}, "ωB97M-V in C-PCM against ωB97M-V": {"on_each_member's_sign": {"agree": 6, "disagree": 0}, "on_each_pair's_order": {"agree": 8, "disagree": 0, "too_close_to_tell": 7}, "mean_difference": 0.533, "mean_absolute_difference_as_percent_of_the_mean_size": 10.3, "mean_absolute_difference_in_changes_between_members_as_percent_of_their_mean_size": 144.5}}}, {"quantity": "the path's highest free energy above the separate reactants at 25 °C, in kJ/mol", "methods_and_checks": ["Each cluster is a free molecule, whose name gives the bond that breaks after a dash, or as atoms 1 and 2 of its SMILES, and one step's rate isn't a film's etch rate. The functionals' values are def2-TZVPD single points by PySCF 2.15.1, in SMD water unless another continuum is named, on B3LYP-D4's structures, which a learned potential proposed, and with B3LYP-D4's vibrations. Any CCSD(T) is Psi4 1.11's DLPNO, with MP2's correction to the basis limit and ωB97M-V's solvation. The separate reactants are the cluster alone, and the etchant with its waters, each at 1 mol/L but for water, which is pure. Every method's barrier is along the path whose top is the lowest found by ωB97M-V, though it may start from a minimum beside that path, and every method's highest free energy is on that same path, which needn't be the lowest by the other methods. These calculations missed their check against measurements. ωB97M-V's barriers are 13 kJ/mol (17%) off on average for molecules in water, and order 49 of 53 clearly different pairs rightly, but its differences are about as far off as the measured ones are large. Against films' etch rates it's 27 kJ/mol (30%) off for Si, Ge and their compounds, and 44 (54%) too low for metals' oxides. It orders only 24 of 35 clear pairs of films rightly, and wrongly makes nitride faster than silica in dilute HF, and Ge slower than Si in H₂O₂."], "members": [{"member": "no further water molecules", "ωB97M-V": 44.2, "PBE0-D3(BJ)": 42.0, "r²SCAN-D4": 35.8, "LC-ωPBE-D3(BJ)": 45.1, "ωB97M-V in C-PCM": 36.7}, {"member": "1 further water molecule", "ωB97M-V": 41.9, "PBE0-D3(BJ)": 37.7, "r²SCAN-D4": 34.8, "LC-ωPBE-D3(BJ)": 42.2, "ωB97M-V in C-PCM": 38.6}, {"member": "2 further water molecules", "ωB97M-V": 44.0, "PBE0-D3(BJ)": 43.9, "r²SCAN-D4": 39.0, "LC-ωPBE-D3(BJ)": 48.5, "ωB97M-V in C-PCM": 42.5}, {"member": "3 further water molecules", "ωB97M-V": 38.9, "PBE0-D3(BJ)": 35.4, "r²SCAN-D4": 29.5, "LC-ωPBE-D3(BJ)": 40.6, "ωB97M-V in C-PCM": 39.1}, {"member": "4 further water molecules", "ωB97M-V": 49.3, "PBE0-D3(BJ)": 45.6, "r²SCAN-D4": 38.9, "LC-ωPBE-D3(BJ)": 49.2, "ωB97M-V in C-PCM": 52.2}, {"member": "6 further water molecules", "ωB97M-V": 51.0, "PBE0-D3(BJ)": 50.1, "r²SCAN-D4": 43.4, "LC-ωPBE-D3(BJ)": 52.8, "ωB97M-V in C-PCM": 63.4}], "agreement": {"margin": 4.0, "all methods": {"on_each_member's_sign": {"agree": 6, "disagree": 0}, "on_each_pair's_order": {"agree": 6, "disagree": 0, "too_close_to_tell": 9}}, "PBE0-D3(BJ) against ωB97M-V": {"on_each_member's_sign": {"agree": 6, "disagree": 0}, "on_each_pair's_order": {"agree": 8, "disagree": 0, "too_close_to_tell": 7}, "mean_difference": -2.43, "mean_absolute_difference_as_percent_of_the_mean_size": 5.4, "mean_absolute_difference_in_changes_between_members_as_percent_of_their_mean_size": 36.4}, "r²SCAN-D4 against ωB97M-V": {"on_each_member's_sign": {"agree": 6, "disagree": 0}, "on_each_pair's_order": {"agree": 8, "disagree": 0, "too_close_to_tell": 7}, "mean_difference": -7.98, "mean_absolute_difference_as_percent_of_the_mean_size": 17.8, "mean_absolute_difference_in_changes_between_members_as_percent_of_their_mean_size": 41.9}, "LC-ωPBE-D3(BJ) against ωB97M-V": {"on_each_member's_sign": {"agree": 6, "disagree": 0}, "on_each_pair's_order": {"agree": 9, "disagree": 0, "too_close_to_tell": 6}, "mean_difference": 1.52, "mean_absolute_difference_as_percent_of_the_mean_size": 3.5, "mean_absolute_difference_in_changes_between_members_as_percent_of_their_mean_size": 34.1}, "ωB97M-V in C-PCM against ωB97M-V": {"on_each_member's_sign": {"agree": 6, "disagree": 0}, "on_each_pair's_order": {"agree": 8, "disagree": 0, "too_close_to_tell": 7}, "mean_difference": 0.533, "mean_absolute_difference_as_percent_of_the_mean_size": 10.3, "mean_absolute_difference_in_changes_between_members_as_percent_of_their_mean_size": 144.5}}}]}